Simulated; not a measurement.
{"property": "how strain changes a point defect's energies", "host": "anatase TiO2", "formula": "TiO2", "defect": "a vacancy of O paired with a vacancy of Ti", "symbol": "v_O–v_Ti", "method": "Plane-wave PAW DFT, in a supercell of 162 sites with one k-point away from Γ, Gaussian smearing of 0.01 eV and no symmetry, at 0 K and without vibrations, dispersion or spin–orbit coupling. Each charge starts from its own lowest site, structure and spin, which a search of many sites, rebonded shapes and random moves had found in r²SCAN and HSE06, without strain and with an older build. HSE06 relaxed the atoms to 0.005 eV/Å without strain, and to 0.01 at each strain of the series. DD-r²SCAN, r²SCAN and HSEsol each moved the atoms again, without strain. Each method has its own lattice and elastic constants, and its cutoff's middle is 510 eV in HSE06, 570 eV in DD-r²SCAN, 570 eV in r²SCAN and 570 eV in HSEsol. DD-r²SCAN is a dielectric-dependent global hybrid on r²SCAN, whose 16.6% of exact exchange is the inverse of r²SCAN's optical permittivity. Each relaxed cell was searched for lower electronic states. A strained one starts from the unstrained structure and magnetic order, so another form may come lower under strain. Dipoles come from the stress less the perfect supercell's, averaged over the defect's own symmetry. Charged formation energies have Kumagai and Oba's correction, with r²SCAN's static permittivity and its slope in the strain. Their dipoles take the band edge's own slope, in place of the program's estimated offset.", "known_error": "Against measurements, and as a share of their mean size, HSE06 missed the volumes of 12 dopants in Si, Ge, GaAs and diamond by 20% on average, the pressure shifts of 16 levels in Si, Ge, GaAs and InP by 19%, and the traceless dipoles of 6 defects in Si and diamond by 26%, with every clear sign right. Most of those levels' shifts are largely the band's own. No other host was checked, and so no oxide or nitride.", "definitions": "Strain and stress are positive in tension. The conventional cell's a lies along x and its b in the plane of x and y, and tensors are listed as xx, yy, zz, yz, xz and xy. The elastic dipole is minus the formation energy's slope in the strain, with the atoms' chemical potentials fixed. The relaxation volume is that energy's slope in the pressure, where 1 Å³ is 6.24 meV/GPa. It's the crystal's change of volume at a fixed number of sites. An atom's listed neighbours are only its nearest, and may leave out bonds that are over about a tenth longer. So these volumes and the series leave out the new site that a vacancy's atom may take elsewhere, which its formation volume and enthalpy would include. A charged defect's values depend on where its electrons go, and have the Fermi level tied to the valence band's top unless they name the conduction band. Where a strain splits either edge, dipoles and slopes take its mean, while the series takes the highest valence state and the lowest conduction one. Under biaxial strain the crystal is a film on the named plane with a free face, and under uniaxial stress a bar along the named direction with free sides, both by linear elasticity. Slopes are for the printed orientation under each equivalent plane or direction. The series takes at each sign the one that lowers the energy most, as if the defect could turn. The values hold only for the printed form and its copies under the host's symmetry. Any form on an unlike site or along an unlike bond wasn't strained, though it can lie close in energy and have slopes of the other sign.", "notes": ["This host's static permittivity grows quickly under tension, and its inverse is extrapolated linearly, so charged states' values there are less sure.", "By the search it can also take the charge +1 and +2, at which it wasn't strained.", "DD-r²SCAN has no value for the charge -2, since an atom moved 0.41 Å from HSE06's structure.", "r²SCAN has no value for the charge -2, since an atom moved 0.41 Å from HSE06's structure.", "HSEsol has no value for the charge -2, since an atom moved 0.44 Å from HSE06's structure.", "At a volume change of -1.5% in HSE06, the charge -2 may have changed its form, as an atom moved 0.44 Å.", "At a biaxial strain of -2% in HSE06, the charge -2 may have changed its form, as an atom moved 0.44 Å.", "At a biaxial strain of -1% in HSE06, the charge -2 may have changed its form, as an atom moved 0.41 Å.", "In HSE06 the relaxation volume of the charge -2 is 6.6 Å³ by the energies at the two pressures, against 8.1 by the stress, so it's unsure or changes quickly with the volume."], "host_crystal": {"space_group": "I4_1/amd", "a_b_c_Å": {"HSE06": [3.759, 3.759, 9.586], "DD-r²SCAN": [3.758, 3.758, 9.541], "r²SCAN": [3.777, 3.777, 9.581], "HSEsol": [3.739, 3.739, 9.5]}, "volume_per_atom_Å3": {"HSE06": 11.29, "DD-r²SCAN": 11.23, "r²SCAN": 11.39, "HSEsol": 11.07}, "bulk_modulus_GPa": {"HSE06": 201, "DD-r²SCAN": 204, "r²SCAN": 189, "HSEsol": 207}, "elastic_constants_in_HSE06_GPa": {"C11": 371, "C12": 164, "C13": 159, "C33": 227, "C44": 53, "C66": 67}, "band_gap_eV": {"HSE06": 3.71, "DD-r²SCAN": 4.0, "r²SCAN": 2.52, "HSEsol": 3.68}, "gap_under_pressure_meV_per_GPa": {"HSE06": -1.3, "DD-r²SCAN": -1.5, "r²SCAN": -3.4, "HSEsol": -3.7}, "dipole_to_add_per_unit_charge_for_the_conduction_band_in_HSE06_eV": [3.4, 3.4, -2.6, 0.0, 0.0, 0.0]}, "states": [{"charge": -2, "net_spin_μB": 0, "structure_in_HSE06": {"point_group_within_0.1_Å": "m", "in_words": "A site of O, which in the perfect crystal has 3 neighbours at a mean 1.94 Å, is empty, with 2 Ti at 2.17 Å from its middle. A site of Ti, which in the perfect crystal has 6 neighbours at a mean 1.94 Å, is empty, with 4 O at 2.00 to 2.09 Å and 1 O at 2.34 Å from its middle. The host's other largest moves are O by 0.79 Å and O by 0.36 Å.", "nearest_atoms_Å": ["O 0.00 2.23 1.26", "O 1.95 -0.86 -0.67", "O -1.94 -0.86 -0.67", "O -0.01 -2.92 0.24", "O 0.00 -0.90 1.89", "Ti 0.01 0.76 2.39", "Ti 0.00 3.04 -0.30", "O 0.00 -0.92 -2.54"]}, "elastic_dipole_eV": {"HSE06": [14.7, 17.8, 6.2, 0.8, 0.0, 0.0]}, "relaxation_volume_Å3": {"HSE06": 8.1}, "relaxation_volume_with_the_Fermi_level_at_the_conduction_band_Å3": {"HSE06": 8.5}, "slopes_of_the_formation_energy": {"meV_per_%_of_biaxial_strain": {"(0 0 1)": {"HSE06": -238}}, "meV_per_%_of_strain_under_uniaxial_stress": {"[1 0 0]": {"HSE06": -76}, "[0 1 0]": {"HSE06": -113}}}}], "agreement_of_the_methods": "No second method gave the same states, so these values aren't confirmed.", "series_in_HSE06": {"hydrostatic_pressure": {"volume_change_%": [-1.5, 0.0, 1.5], "pressure_GPa": [3.09, 0.0, -2.93], "band_gap_eV": [3.703, 3.708, 3.711], "charge_-2": {"change_in_formation_energy_meV": [66, 0, -182], "mean_distance_from_an_empty_site_of_O_to_its_neighbours_Å": [2.168, 2.171, 2.173], "mean_distance_from_an_empty_site_of_Ti_to_its_neighbours_Å": [2.061, 2.093, 2.127]}}, "biaxial_strain_on_(0 0 1)": {"strain_%": [-2.0, -1.0, 0.0, 1.0, 2.0], "stress_GPa": [-6.25, -3.12, 0.0, 3.17, 6.36], "volume_change_per_unit_strain": 0.6, "band_gap_eV": [3.934, 3.819, 3.708, 3.61, 3.522], "rise_of_the_valence_top_beyond_its_mean_slope_meV": [-16, -7, 0, -5, -17], "charge_-2": {"change_in_formation_energy_meV": [268, 172, 0, -267, -599], "mean_distance_from_an_empty_site_of_O_to_its_neighbours_Å": [2.165, 2.174, 2.171, 2.174, 2.177], "mean_distance_from_an_empty_site_of_Ti_to_its_neighbours_Å": [2.075, 2.081, 2.093, 2.102, 2.109]}}, "uniaxial_stress_along_[1 0 0]_unless_another_is_named": {"strain_%": [-1.0, 0.0, 1.0], "stress_GPa": [-2.52, 0.0, 2.47], "volume_change_per_unit_strain": 0.24, "band_gap_eV": [3.755, 3.708, 3.671], "rise_of_the_valence_top_beyond_its_mean_slope_meV": [-5, 0, -3], "charge_-2": {"direction": ["[1 0 0]", null, "[0 1 0]"], "change_in_formation_energy_meV": [84, 0, -124], "mean_distance_from_an_empty_site_of_O_to_its_neighbours_Å": [2.17, 2.171, 2.171], "mean_distance_from_an_empty_site_of_Ti_to_its_neighbours_Å": [2.092, 2.093, 2.099]}}}, "run_times": ["HSE06 relaxation and search for lower states of the perfect supercell, in the DFT code (162 atoms): 39 s on one H200.", "HSE06 relaxation and search for lower states, in the DFT code, 2 runs (160 atoms): 36 to 37 s each on one H200.", "HSE06 relaxations and searches for lower states under strain of the perfect supercell, in the DFT code, 3 runs (162 atoms): 61 to 113 s each on one H200.", "HSE06 relaxations and searches for lower states under strain of the perfect supercell, in the DFT code (162 atoms): 71 s on one H100.", "HSE06 relaxations and searches for lower states under strain, in the DFT code (160 atoms): 233 s on one H200.", "DD-r²SCAN relaxation and search for lower states of the perfect supercell, in the DFT code (162 atoms): 51 s on one H200.", "DD-r²SCAN relaxation and search for lower states, in the DFT code (160 atoms): 63 s on one H200.", "r²SCAN relaxation and search for lower states of the perfect supercell, in the DFT code (162 atoms): 199 s on 8 vCPUs (AMD EPYC).", "r²SCAN relaxation and search for lower states, in the DFT code (160 atoms): 366 s on 8 vCPUs (AMD EPYC).", "HSEsol relaxation and search for lower states of the perfect supercell, in the DFT code (162 atoms): 54 s on one H200.", "HSEsol relaxation and search for lower states, in the DFT code (160 atoms): 52 s on one H200."]}